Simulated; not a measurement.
{"material": "P6₃/mmc Ru₂B₃(10-10) on P4₂/mnm MgF₂(110)", "family": "metals on semiconductors and insulators", "design": {"substrate": "MgF2", "film": "Ru2B3", "fit": 1}, "method": "One abrupt interface between two stoichiometric slabs in vacuum, at 0 K, with the film strained to the substrate. Indices are on the axes of each space group's standard setting. Each crystal was relaxed beforehand in r²SCAN+rVV10 in VASP. The learned potential PET-MAD ranked its faces and endings, and with D3 chose the arrangement, and but for magnetic metals and some other magnets set the film's thinning and inner displacements and each slab's far face, which DFT holds as they are. r²SCAN+rVV10 in our DFT code (PAW, 480 eV, dipole correction) relaxed up to 6 Å on each side of the interface, and the same atoms of each slab alone, for up to three pairs of endings. The values are those of the pair with the highest work of separation less the cost of its two cuts, which is the potential's less what the bare slabs gain in DFT. Band edges are those of the unstrained bulk crystals in HSE06, plus any spin–orbit shift from r²SCAN in VASP, lined up by the atoms' potentials in each slab's middle, and followed to the interface along any field there.", "check_against_measurements": {"summary": "The barriers were compared with published measurements on 249 pairs, whatever face was measured and with a pair's two barriers related by its measured gap, and were 0.45 eV off for electrons and 0.53 for holes (root mean square), with the largest misses on wide gaps. Their differences between two substrates under one metal beat predicting none, though for electrons only narrowly without the gaps of over 5 eV, but those between two metals on one substrate didn't: they were 0.44 eV off against 0.38, though 70% of those measured at 0.2 eV or more had the right sign. The works were compared with those of 62 pairs, mostly from liquid drops on ceramics or glass and then raised by 28% (the median by which the solid metals' calculated surface energies exceed their liquids' measured surface tensions), and were 0.76 J/m² too high on average, most of all on nitrides, SiC and diamond, and their differences were worse than predicting none (1.04 against 0.54 J/m²). The dipole is unchecked. Where two metals' barriers were calculated to differ by 0.65 eV or more, the measured difference was typically a third of that, so a ranking of metals is the calculation's, and may not hold in real contacts. The 25 electron barriers that were calculated at 0.6 eV or less, with 1.5 eV or more for holes, were 0.5 eV too low on average. About a fifth of the library was added after this comparison: most of its magnets, ordered alloys and semimetals, every crystal of over 24 atoms, and those with Pr, Nd or a noble gas. Eleven electron barriers with those metals, seven of them Cr's, were then 0.77 eV off, or 0.43 without Cr on BN, which was 2.2 eV too low. Three more were stopped unfinished.", "properties": {"electron barrier": {"bar": "missed, with an error in a change of substrate of 0.63 eV, against a bar of 0.40 and 1.31 for predicting no change", "least_change_taken_as_resolved": "0.65 eV"}, "hole barrier": {"bar": "missed, with an error in a change of substrate of 0.80 eV, against a bar of 0.40 and 1.71 for predicting no change", "least_change_taken_as_resolved": "0.8 eV"}}, "failed": {"a barrier's change between two metals on one substrate": "an error of 0.44 eV, against a bar of 0.40 and 0.38 for predicting no change", "work of separation": "an error in a change of 1.04 J/m², against a bar of 0.45 and 0.54 for predicting no change"}}, "known_limit": "Against measurements of liquid metals on crystals with a gap, this method's works of separation did worse than predicting no change. They are those of ideal, clean faces, and can be many times the measured ones, above all on diamond, SiC and nitrides.", "warnings": ["Nothing tests how far the two crystals would react in time, or whether this interface could be grown. Other faces, endings or oxygen contents can give very different values."], "substrate": {"formula": "MgF2", "space_group": "P4_2/mnm", "lattice_lengths_A": [4.586, 4.586, 3.027], "face": "(110)", "cells_in_the_ending": 1, "outer_planes_before_relaxing": "F, Mg₂F₂ at 1.3 Å, F at 2.6 Å", "on_the_relaxed_bare_face": "each element's outermost atom lies at a depth of 0.0 Å for F and 1.1 Å for Mg", "hse06_gap_eV": 9.63, "r2scan_rvv10_gap_without_spin_orbit_coupling_eV": 8.14, "spin_orbit_coupling_included": false, "bare_ionisation_energy_eV": 11.37, "bare_electron_affinity_eV": 1.74}, "film": {"formula": "Ru2B3", "space_group": "P6_3/mmc", "lattice_lengths_A": [2.907, 2.907, 12.76], "face": "(10-10)", "cells_in_the_ending": 1, "outer_planes_before_relaxing": "Ru₂B₃, Ru₂B₃ at 0.8 Å, Ru₂B₃ at 2.5 Å", "on_the_relaxed_bare_face": "each element's outermost atom lies at a depth of 0.0 Å for B and 0.0 Å for Ru", "note": "The lattice lengths are the unstrained crystal's, and the bare levels the strained film's.", "bare_work_function_eV": 5.14}, "fit": "1 cell of Ru₂B₃(10-10) on 2 of MgF₂(110), with [1-210] along [001], in 39.3 Å² and 122 atoms; the film is strained by +4.1% and +1.7% in the plane and −2.0% along its normal", "values": {"electron_barrier_eV": 2.61, "hole_barrier_eV": 7.02, "work_of_separation_J_per_m2": 0.68, "shortest_distance_across_A": 1.58, "interface_dipole_eV": 0.79}, "standard_errors": {}, "definitions": {"electron_barrier_eV": "The substrate's conduction edge less the Fermi level.", "hole_barrier_eV": "The Fermi level less the substrate's valence edge.", "work_of_separation_J_per_m2": "The energy to part the interface into two relaxed slabs, with the film still strained.", "shortest_distance_across_A": "The shortest distance between an atom of the substrate and one of the film.", "interface_dipole_eV": "How far joining raises the film's levels against the substrate's, from where a common vacuum level puts them."}, "search": ["the learned potential PET-MAD, with D3's dispersion, relaxed 32 placings, and has a work of separation of 0.82 J/m² for this one", "MgF₂ ends, before relaxing and in one cell of its face, in F, Mg₂F₂ at 1.3 Å, F at 2.6 Å", "Ru₂B₃ ends, before relaxing and in one cell of its face, in Ru₂B₃, Ru₂B₃ at 0.8 Å, Ru₂B₃ at 2.5 Å"], "other_endings": [], "bonding": "shortest distance across 1.58 Å (B–F, the film's atom first); contacts within 1.17 times their covalent radii and 0.7 Å of both atoms' shortest: B–F 2.5 per nm² at 1.58 Å, Ru–F 2.5 per nm² at 2.21 Å, Ru–Mg 2.5 per nm² at 3.27 Å", "structure": {"cell_A": [[3.027, 0.0, 0.0], [0.0, 12.972, 0.0], [0.0, 0.0, 44.8]], "symbols": "F Mg Mg F F F F Mg Mg F F F F Mg Mg F F F F Mg Mg F F F F Mg Mg F F F F Mg Mg F F F F Mg Mg F F F F Mg Mg F F F F Mg Mg F F F F Mg Mg F F F F Mg Mg F F F F Mg Mg F F F Ru Ru B B B Ru Ru B B B Ru Ru B B B Ru Ru B B B Ru Ru B B B Ru Ru B B B Ru Ru B B B Ru Ru B B B Ru Ru B B B Ru Ru B B B", "substrate_atoms": 72, "positions_from_the_learned_potential_A": [[3.02, 0.01, 6.89], [0.0, 3.24, 8.29], [1.51, 0.0, 8.04], [1.52, 2.02, 8.08], [1.52, 4.47, 8.07], [3.02, 12.97, 9.44], [3.03, 3.25, 10.2], [0.0, 0.0, 11.42], [1.51, 3.24, 11.5], [1.51, 5.2, 11.45], [1.51, 1.29, 11.45], [0.0, 3.24, 12.75], [0.0, 0.0, 13.43], [0.0, 3.24, 14.71], [1.51, 0.0, 14.71], [1.51, 1.96, 14.71], [1.51, 4.52, 14.71], [0.0, 0.0, 15.99], [0.0, 3.24, 16.67], [0.0, 0.0, 17.95], [1.51, 3.24, 17.95], [1.51, 5.21, 17.95], [1.51, 1.28, 17.95], [0.0, 3.24, 19.23], [0.0, 0.0, 19.92], [3.03, 3.25, 21.14], [1.51, 12.97, 21.18], [1.51, 1.95, 21.21], [1.51, 4.53, 21.2], [0.0, 12.93, 22.49], [0.0, 3.27, 23.08], [0.0, 0.03, 24.44], [1.51, 3.22, 24.33], [1.52, 5.2, 24.5], [1.51, 1.25, 24.39], [0.0, 3.06, 25.51], [3.02, 6.49, 6.89], [0.0, 9.73, 8.29], [1.51, 6.49, 8.04], [1.52, 8.5, 8.08], [1.52, 10.96, 8.07], [3.02, 6.48, 9.44], [3.03, 9.73, 10.2], [0.0, 6.49, 11.42], [1.51, 9.73, 11.5], [1.51, 11.69, 11.45], [1.51, 7.77, 11.45], [0.0, 9.73, 12.75], [0.0, 6.49, 13.43], [0.0, 9.73, 14.71], [1.51, 6.49, 14.71], [1.51, 8.45, 14.71], [1.51, 11.01, 14.71], [0.0, 6.49, 15.99], [0.0, 9.73, 16.67], [0.0, 6.49, 17.95], [1.51, 9.73, 17.95], [1.51, 11.69, 17.95], [1.51, 7.77, 17.95], [0.0, 9.73, 19.23], [0.0, 6.49, 19.92], [0.0, 9.72, 21.18], [1.51, 6.48, 21.21], [1.51, 8.45, 21.25], [1.51, 11.0, 21.24], [0.0, 6.51, 22.56], [0.0, 9.73, 23.21], [0.0, 6.47, 24.57], [1.52, 9.75, 24.43], [1.52, 11.72, 24.55], [1.51, 7.79, 24.61], [0.0, 9.92, 25.75], [1.52, 8.64, 37.91], [1.52, 11.55, 37.91], [1.52, 3.61, 37.85], [1.52, 0.7, 37.91], [1.52, 6.52, 37.91], [0.0, 5.02, 37.26], [0.01, 2.19, 37.26], [0.01, 10.09, 37.41], [0.0, 12.97, 37.37], [0.01, 7.22, 37.37], [0.0, 8.66, 35.6], [0.0, 11.53, 35.59], [0.0, 3.61, 35.58], [0.0, 0.76, 35.6], [0.0, 6.46, 35.6], [1.52, 5.03, 34.77], [1.52, 2.18, 34.77], [1.52, 10.09, 34.8], [1.52, 12.94, 34.81], [1.52, 7.25, 34.81], [1.52, 8.66, 33.15], [1.52, 11.53, 33.15], [1.52, 3.61, 33.15], [1.52, 0.75, 33.13], [1.52, 6.46, 33.14], [0.0, 5.04, 32.33], [0.01, 2.17, 32.33], [0.0, 10.09, 32.33], [0.0, 12.95, 32.34], [0.0, 7.24, 32.35], [0.0, 8.67, 30.71], [0.0, 11.52, 30.69], [0.0, 3.61, 30.68], [0.01, 0.75, 30.66], [0.0, 6.47, 30.68], [1.52, 5.05, 29.9], [1.52, 2.16, 29.88], [1.52, 10.11, 29.86], [1.52, 12.93, 29.87], [1.52, 7.25, 29.9], [1.52, 8.68, 28.22], [1.52, 11.51, 28.17], [1.52, 3.61, 28.18], [1.52, 0.75, 28.14], [1.52, 6.5, 28.16], [0.0, 5.11, 27.56], [0.0, 2.16, 27.5], [0.0, 10.04, 27.27], [0.0, 12.96, 27.54], [0.0, 7.23, 27.56]], "relaxed_positions_A": [[3.02, 0.01, 6.89], [0.0, 3.24, 8.29], [1.51, 0.0, 8.04], [1.52, 2.02, 8.08], [1.52, 4.47, 8.07], [3.02, 12.97, 9.44], [3.03, 3.25, 10.2], [0.0, 0.0, 11.42], [1.51, 3.24, 11.5], [1.51, 5.2, 11.45], [1.51, 1.29, 11.45], [0.0, 3.24, 12.75], [0.0, 0.0, 13.43], [0.0, 3.24, 14.71], [1.51, 0.0, 14.71], [1.51, 1.96, 14.71], [1.51, 4.52, 14.71], [0.0, 0.0, 15.99], [0.0, 3.24, 16.67], [0.0, 0.0, 17.95], [1.51, 3.24, 17.95], [1.51, 5.21, 17.95], [1.51, 1.28, 17.95], [0.0, 3.24, 19.23], [0.0, 0.0, 19.92], [3.03, 3.24, 21.16], [1.51, 12.97, 21.2], [1.51, 1.95, 21.17], [1.51, 4.53, 21.18], [0.0, 12.93, 22.49], [0.0, 3.24, 23.09], [0.0, -0.02, 24.47], [1.51, 3.2, 24.36], [1.51, 5.18, 24.44], [1.51, 1.21, 24.4], [0.0, 3.01, 25.53], [3.02, 6.49, 6.89], [0.0, 9.73, 8.29], [1.51, 6.49, 8.04], [1.52, 8.5, 8.08], [1.52, 10.96, 8.07], [3.02, 6.48, 9.44], [3.03, 9.73, 10.2], [0.0, 6.49, 11.42], [1.51, 9.73, 11.5], [1.51, 11.69, 11.45], [1.51, 7.77, 11.45], [0.0, 9.73, 12.75], [0.0, 6.49, 13.43], [0.0, 9.73, 14.71], [1.51, 6.49, 14.71], [1.51, 8.45, 14.71], [1.51, 11.01, 14.71], [0.0, 6.49, 15.99], [0.0, 9.73, 16.67], [0.0, 6.49, 17.95], [1.51, 9.73, 17.95], [1.51, 11.69, 17.95], [1.51, 7.77, 17.95], [0.0, 9.73, 19.23], [0.0, 6.49, 19.92], [0.0, 9.72, 21.21], [1.51, 6.48, 21.24], [1.51, 8.45, 21.22], [1.51, 10.99, 21.23], [0.0, 6.51, 22.55], [0.0, 9.69, 23.21], [0.0, 6.44, 24.59], [1.51, 9.72, 24.47], [1.51, 11.68, 24.46], [1.51, 7.76, 24.59], [0.0, 9.93, 25.77], [1.51, 8.68, 37.94], [1.51, 11.58, 37.94], [1.52, 3.64, 37.87], [1.51, 0.73, 37.94], [1.51, 6.55, 37.94], [0.0, 5.06, 37.28], [0.0, 2.22, 37.28], [0.0, 10.13, 37.44], [0.0, 13.0, 37.39], [0.0, 7.25, 37.4], [0.0, 8.7, 35.62], [0.0, 11.56, 35.62], [0.0, 3.64, 35.6], [0.0, 0.79, 35.62], [0.0, 6.5, 35.63], [1.51, 5.07, 34.8], [1.52, 2.21, 34.8], [1.51, 10.13, 34.83], [1.52, 12.98, 34.84], [1.52, 7.28, 34.84], [1.51, 8.7, 33.18], [1.52, 11.56, 33.18], [1.51, 3.64, 33.17], [1.52, 0.79, 33.16], [1.51, 6.5, 33.16], [-0.0, 5.08, 32.35], [0.0, 2.21, 32.35], [0.0, 10.13, 32.36], [0.0, 12.98, 32.37], [0.0, 7.28, 32.37], [0.0, 8.71, 30.72], [0.0, 11.56, 30.71], [0.0, 3.65, 30.69], [0.0, 0.79, 30.69], [0.0, 6.5, 30.7], [1.51, 5.09, 29.94], [1.52, 2.2, 29.92], [1.51, 10.13, 29.92], [1.52, 12.96, 29.89], [1.51, 7.29, 29.92], [1.51, 8.72, 28.26], [1.51, 11.54, 28.2], [1.51, 3.68, 28.22], [1.51, 0.76, 28.16], [1.51, 6.55, 28.18], [0.0, 5.15, 27.59], [0.0, 2.18, 27.58], [0.0, 10.07, 27.34], [0.0, 12.98, 27.55], [0.0, 7.27, 27.56]], "largest_force_eV_per_A": 0.017}, "run_times": ["structure search with the learned potential PET-MAD and D3 (122 atoms): 199 s on 16 vCPUs (AMD EPYC).", "r²SCAN+rVV10 potentials and edges of a bulk crystal in our DFT code (6 atoms): 3 s on 16 vCPUs (AMD EPYC).", "HSE06 band edges of a bulk crystal in our DFT code (6 atoms): 5 s on 16 vCPUs (Intel Xeon).", "r²SCAN+rVV10 relaxation of a slab in our DFT code, 3 runs (50 to 122 atoms): 54 to 661 s each on 16 vCPUs (AMD EPYC, Intel Xeon).", "r²SCAN+rVV10 single point of a slab in our DFT code, 3 runs (50 to 122 atoms): 83 to 311 s each on 16 vCPUs (Intel Xeon)."]}